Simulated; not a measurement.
{"series": "Ordered monolayers: R = pentafluorophenyl; bare monoclinic HfO₂(001); 2.53 molecules per nm²", "what_changes": "the head", "about": "These values are gathered from the members' own records, and the series may have further members that aren't given here. A pair of members is compared in the methods that have both. The methods disagree on it if two put it in opposite orders, each by more than any stated margin, and it's otherwise too close to tell if one is within that margin. Signs are counted likewise. A percentage is null where the mean size is within the margin. Agreement between methods doesn't show that they're right.", "quantities": [{"quantity": "the energy of the equation, per molecule, in eV", "methods_and_checks": ["Plane-wave PAW DFT in VASP 6.6.1, at 0 K with no vibrations. rev-vdW-DF2 relaxed the structures, and r²SCAN+rVV10, optB88-vdW and BEEF-vdW are single points on those. These calculations missed our marks against measured monolayers, as their changes of work function are off by 69 to 87%, mostly too negative, and their energies are unchecked. A second, harder search of 55 random layers found a packing over 0.1 eV lower for 3 of them, by up to 0.3 eV (16%). It moved their changes of work function, which depend strongly on the packing, by about 0.14 eV (12%) on average, and by up to 1.6 eV."], "members": [{"member": "R–COOH → RCOO* + H*", "note": "One of the face's O has moved by 2.0 Å under the layer, and the values include that change of the face.", "rev-vdW-DF2": -2.94, "r²SCAN+rVV10": -3.33, "optB88-vdW": -3.24, "BEEF-vdW": -2.44}, {"member": "R–PO(OH)₂ → RPO₃H* + H*", "note": "Protons moved as it relaxed. In each cell the molecules have given 4 to the face, where by the equation they give 2. The values are of the relaxed structure. One of the face's O has moved by 2.7 Å under the layer, and the values include that change of the face.", "rev-vdW-DF2": -4.05, "r²SCAN+rVV10": -4.58, "optB88-vdW": -4.35, "BEEF-vdW": -3.24}, {"member": "R–SH → RS* + H*", "note": "One of the face's O has moved by 1.9 Å under the layer, and the values include that change of the face.", "rev-vdW-DF2": -1.82, "r²SCAN+rVV10": -2.14, "optB88-vdW": -2.08, "BEEF-vdW": -1.54}], "agreement": {"margin": 0.1, "all methods": {"on_each_member's_sign": {"agree": 3, "disagree": 0}, "on_each_pair's_order": {"agree": 3, "disagree": 0}}, "r²SCAN+rVV10 against rev-vdW-DF2": {"on_each_member's_sign": {"agree": 3, "disagree": 0}, "on_each_pair's_order": {"agree": 3, "disagree": 0}, "mean_difference": -0.413, "mean_absolute_difference_as_percent_of_the_mean_size": 14.1, "mean_absolute_difference_in_changes_between_members_as_percent_of_their_mean_size": 9.4}, "optB88-vdW against rev-vdW-DF2": {"on_each_member's_sign": {"agree": 3, "disagree": 0}, "on_each_pair's_order": {"agree": 3, "disagree": 0}, "mean_difference": -0.287, "mean_absolute_difference_as_percent_of_the_mean_size": 9.8, "mean_absolute_difference_in_changes_between_members_as_percent_of_their_mean_size": 1.8}, "BEEF-vdW against rev-vdW-DF2": {"on_each_member's_sign": {"agree": 3, "disagree": 0}, "on_each_pair's_order": {"agree": 3, "disagree": 0}, "mean_difference": 0.53, "mean_absolute_difference_as_percent_of_the_mean_size": 18.0, "mean_absolute_difference_in_changes_between_members_as_percent_of_their_mean_size": 23.8}}}, {"quantity": "the change of work function, in eV", "methods_and_checks": ["Plane-wave PAW DFT in VASP 6.6.1, at 0 K with no vibrations. rev-vdW-DF2 relaxed the structures, and r²SCAN+rVV10, optB88-vdW and BEEF-vdW are single points on those. These calculations missed our marks against measured monolayers, as their changes of work function are off by 69 to 87%, mostly too negative, and their energies are unchecked. A second, harder search of 55 random layers found a packing over 0.1 eV lower for 3 of them, by up to 0.3 eV (16%). It moved their changes of work function, which depend strongly on the packing, by about 0.14 eV (12%) on average, and by up to 1.6 eV."], "members": [{"member": "R–COOH → RCOO* + H*", "note": "One of the face's O has moved by 2.0 Å under the layer, and the values include that change of the face.", "rev-vdW-DF2": -1.2, "r²SCAN+rVV10": -1.25, "optB88-vdW": -1.2, "BEEF-vdW": -1.13}, {"member": "R–PO(OH)₂ → RPO₃H* + H*", "note": "Protons moved as it relaxed. In each cell the molecules have given 4 to the face, where by the equation they give 2. The values are of the relaxed structure. One of the face's O has moved by 2.7 Å under the layer, and the values include that change of the face.", "rev-vdW-DF2": -1.36, "r²SCAN+rVV10": -1.39, "optB88-vdW": -1.35, "BEEF-vdW": -1.26}, {"member": "R–SH → RS* + H*", "note": "One of the face's O has moved by 1.9 Å under the layer, and the values include that change of the face.", "rev-vdW-DF2": 0.25, "r²SCAN+rVV10": 0.27, "optB88-vdW": 0.26, "BEEF-vdW": 0.32}], "agreement": {"margin": 0.3, "all methods": {"on_each_member's_sign": {"agree": 2, "disagree": 0, "too_close_to_tell": 1}, "on_each_pair's_order": {"agree": 2, "disagree": 0, "too_close_to_tell": 1}}, "r²SCAN+rVV10 against rev-vdW-DF2": {"on_each_member's_sign": {"agree": 2, "disagree": 0, "too_close_to_tell": 1}, "on_each_pair's_order": {"agree": 2, "disagree": 0, "too_close_to_tell": 1}, "mean_difference": -0.02, "mean_absolute_difference_as_percent_of_the_mean_size": 3.6, "mean_absolute_difference_in_changes_between_members_as_percent_of_their_mean_size": 4.3}, "optB88-vdW against rev-vdW-DF2": {"on_each_member's_sign": {"agree": 2, "disagree": 0, "too_close_to_tell": 1}, "on_each_pair's_order": {"agree": 2, "disagree": 0, "too_close_to_tell": 1}, "mean_difference": 0.00667, "mean_absolute_difference_as_percent_of_the_mean_size": 0.7, "mean_absolute_difference_in_changes_between_members_as_percent_of_their_mean_size": 0.6}, "BEEF-vdW against rev-vdW-DF2": {"on_each_member's_sign": {"agree": 2, "disagree": 0, "too_close_to_tell": 1}, "on_each_pair's_order": {"agree": 2, "disagree": 0, "too_close_to_tell": 1}, "mean_difference": 0.08, "mean_absolute_difference_as_percent_of_the_mean_size": 8.5, "mean_absolute_difference_in_changes_between_members_as_percent_of_their_mean_size": 1.9}}}]}